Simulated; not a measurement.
{"material": "R-3m Sb(0001) on R3m GeTe(11-20)", "family": "metals on semiconductors and insulators", "design": {"substrate": "GeTe", "film": "Sb", "fit": 1}, "method": "One abrupt interface between two stoichiometric slabs in vacuum, at 0 K, with the film strained to the substrate. Indices are on the axes of each space group's standard setting. Each crystal was relaxed beforehand in r²SCAN+rVV10 in VASP. The learned potential PET-MAD ranked its faces and endings, and with D3 chose the arrangement, and but for magnetic metals and some other magnets set the film's thinning and inner displacements and each slab's far face, which DFT holds as they are. r²SCAN+rVV10 in our DFT code (PAW, 480 eV, dipole correction) relaxed up to 6 Å on each side of the interface, and the same atoms of each slab alone, for up to three pairs of endings. The values are those of the pair with the highest work of separation less the cost of its two cuts, which is the potential's less what the bare slabs gain in DFT. Band edges are those of the unstrained bulk crystals in HSE06, plus any spin–orbit shift, lined up by the atoms' potentials in each slab's middle, and followed to the interface along any field there. The spin–orbit shifts of GeTe are HSE06's own, on that build. They're how far the whole zone's edges move, against the mean potential, when the coupling is turned on.", "check_against_measurements": {"summary": "The barriers were compared with published measurements on 249 pairs, whatever face was measured and with a pair's two barriers related by its measured gap, and were 0.45 eV off for electrons and 0.53 for holes (root mean square), with the largest misses on wide gaps. Their differences between two substrates under one metal beat predicting none, though for electrons only narrowly without the gaps of over 5 eV, but those between two metals on one substrate didn't: they were 0.44 eV off against 0.38, though 70% of those measured at 0.2 eV or more had the right sign. The works were compared with those of 62 pairs, mostly from liquid drops on ceramics or glass and then raised by 28% (the median by which the solid metals' calculated surface energies exceed their liquids' measured surface tensions), and were 0.76 J/m² too high on average, most of all on nitrides, SiC and diamond, and their differences were worse than predicting none (1.04 against 0.54 J/m²). The dipole is unchecked. Where two metals' barriers were calculated to differ by 0.65 eV or more, the measured difference was typically a third of that, so a ranking of metals is the calculation's, and may not hold in real contacts. The 25 electron barriers that were calculated at 0.6 eV or less, with 1.5 eV or more for holes, were 0.5 eV too low on average. About a fifth of the library was added after this comparison: most of its magnets, ordered alloys and semimetals, every crystal of over 24 atoms, and those with Pr, Nd or a noble gas. Eleven electron barriers with those metals, seven of them Cr's, were then 0.77 eV off, or 0.43 without Cr on BN, which was 2.2 eV too low. Three more were stopped unfinished.", "properties": {"electron barrier": {"bar": "missed, with an error in a change of substrate of 0.63 eV, against a bar of 0.40 and 1.31 for predicting no change", "least_change_taken_as_resolved": "0.65 eV"}, "hole barrier": {"bar": "missed, with an error in a change of substrate of 0.80 eV, against a bar of 0.40 and 1.71 for predicting no change", "least_change_taken_as_resolved": "0.8 eV"}}, "failed": {"a barrier's change between two metals on one substrate": "an error of 0.44 eV, against a bar of 0.40 and 0.38 for predicting no change", "work of separation": "an error in a change of 1.04 J/m², against a bar of 0.45 and 0.54 for predicting no change"}}, "known_limit": "Against measurements of liquid metals on crystals with a gap, this method's works of separation did worse than predicting no change. They are those of ideal, clean faces, and can be many times the measured ones, above all on diamond, SiC and nitrides. Our DFT code often warns that a k-mesh, which is shifted off Γ, lacks the crystal's symmetry. For 107 bulk crystals with that warning, the HSE06 gaps were within 0.1 eV of VASP's. Its effect on the slabs is untested.", "warnings": ["Nothing tests how far the two crystals would react in time, or whether this interface could be grown. Other faces, endings or oxygen contents can give very different values."], "caution": "Some of these results are doubtful; see the notes after them.", "substrate": {"formula": "GeTe", "space_group": "R3m", "lattice_lengths_A": [4.177, 4.177, 10.751], "face": "(11-20)", "cells_in_the_ending": 1, "outer_planes_before_relaxing": "GeTe, GeTe at 2.1 Å", "on_the_relaxed_bare_face": "each element's outermost atom lies at a depth of 0.0 Å for Te and 0.2 Å for Ge", "hse06_gap_eV": 0.6, "r2scan_rvv10_gap_without_spin_orbit_coupling_eV": 0.55, "spin_orbit_coupling_included": true, "bare_ionisation_energy_eV": 4.66, "bare_electron_affinity_eV": 4.05}, "film": {"formula": "Sb", "space_group": "R-3m", "lattice_lengths_A": [4.33, 4.33, 11.337], "face": "(0001)", "cells_in_the_ending": 1, "outer_planes_before_relaxing": "Sb, Sb at 1.5 Å", "note": "The lattice lengths are the unstrained crystal's, and the bare levels the strained film's.", "bare_work_function_eV": 4.11}, "fit": "10 cells of Sb(0001) on 6 of GeTe(11-20), with [10-10] along [1-100], in 155.6 Å² and 212 atoms; the film is strained by −0.7% and −3.5% in the plane and +2.8% along its normal", "values": {"electron_barrier_eV": 0.27, "hole_barrier_eV": 0.33, "work_of_separation_J_per_m2": 0.34, "shortest_distance_across_A": 3.25, "interface_dipole_eV": -0.22}, "standard_errors": {}, "definitions": {"electron_barrier_eV": "The substrate's conduction edge less the Fermi level.", "hole_barrier_eV": "The Fermi level less the substrate's valence edge.", "work_of_separation_J_per_m2": "The energy to part the interface into two relaxed slabs, with the film still strained.", "shortest_distance_across_A": "The shortest distance between an atom of the substrate and one of the film.", "interface_dipole_eV": "How far joining raises the film's levels against the substrate's, from where a common vacuum level puts them."}, "search": ["the learned potential PET-MAD, with D3's dispersion, relaxed 32 placings, and has a work of separation of 0.39 J/m² for this one", "GeTe ends, before relaxing and in one cell of its face, in GeTe, GeTe at 2.1 Å", "Sb ends, before relaxing and in one cell of its face, in Sb, Sb at 1.5 Å"], "other_endings": [], "bonding": "shortest distance across 3.25 Å (Sb–Ge, the film's atom first); contacts within 1.17 times their covalent radii and 0.7 Å of both atoms' shortest: none", "structure": {"cell_A": [[-4.039, 6.002, 0.0], [-17.84, -12.004, 0.0], [0.0, 0.0, 50.4]], "symbols": "Ge Te Ge Te Ge Te Ge Te Ge Te Ge Te Ge Te Ge Te Ge Te Ge Te Ge Te Ge Te Ge Te Ge Te Ge Te Ge Te Ge Te Ge Te Ge Te Ge Te Ge Te Ge Te Ge Te Ge Te Ge Te Ge Te Ge Te Ge Te Ge Te Ge Te Ge Te Ge Te Ge Te Ge Te Ge Te Ge Te Ge Te Ge Te Ge Te Ge Te Ge Te Ge Te Ge Te Ge Te Ge Te Ge Te Ge Te Ge Te Ge Te Ge Te Ge Te Ge Te Ge Te Ge Te Ge Te Ge Te Ge Te Ge Te Ge Te Ge Te Ge Te Ge Te Ge Te Ge Te Ge Te Ge Te Sb Sb Sb Sb Sb Sb Sb Sb Sb Sb Sb Sb Sb Sb Sb Sb Sb Sb Sb Sb Sb Sb Sb Sb Sb Sb Sb Sb Sb Sb Sb Sb Sb Sb Sb Sb Sb Sb Sb Sb Sb Sb Sb Sb Sb Sb Sb Sb Sb Sb Sb Sb Sb Sb Sb Sb Sb Sb Sb Sb Sb Sb Sb Sb Sb Sb Sb Sb Sb Sb Sb Sb Sb Sb Sb Sb Sb Sb Sb Sb", "substrate_atoms": 132, "positions_from_the_learned_potential_A": [[-9.22, -5.93, 6.91], [-13.45, -3.24, 6.64], [-15.48, -3.07, 8.52], [-11.44, -6.22, 8.72], [-9.01, -5.92, 10.99], [-13.42, -3.21, 10.91], [-15.28, -3.01, 12.97], [-11.39, -6.21, 12.97], [-12.98, -0.01, 15.06], [-13.41, -3.21, 15.06], [-15.28, -3.01, 17.15], [-11.39, -6.21, 17.15], [-12.98, -0.01, 19.24], [-13.41, -3.21, 19.24], [-15.28, -3.01, 21.33], [-11.39, -6.21, 21.33], [-8.96, -5.95, 23.37], [-13.4, -3.21, 23.37], [-15.37, -3.06, 25.63], [-11.38, -6.23, 25.63], [-9.16, -5.91, 27.5], [-13.29, -3.19, 27.47], [-8.94, 0.07, 6.91], [-9.13, -3.24, 6.64], [-11.16, -3.07, 8.52], [-11.16, -0.22, 8.72], [-8.73, 0.08, 10.99], [-9.1, -3.21, 10.91], [-10.96, -3.01, 12.97], [-11.11, -0.21, 12.97], [-8.66, -0.01, 15.06], [-9.09, -3.21, 15.06], [-10.96, -3.01, 17.15], [-11.11, -0.21, 17.15], [-8.66, -0.01, 19.24], [-9.09, -3.21, 19.24], [-10.96, -3.01, 21.33], [-11.11, -0.21, 21.33], [-8.73, 0.06, 23.37], [-9.04, -3.21, 23.36], [-11.08, -3.02, 25.6], [-11.08, -0.2, 25.61], [-8.82, 0.11, 27.59], [-9.11, -3.22, 27.53], [-4.62, 0.07, 6.91], [-8.85, 2.76, 6.64], [-6.84, -3.07, 8.52], [-6.84, -0.22, 8.72], [-4.41, 0.08, 10.99], [-4.78, -3.21, 10.91], [-6.64, -3.01, 12.97], [-6.79, -0.21, 12.97], [-4.34, -0.01, 15.06], [-8.81, 2.79, 15.06], [-6.64, -3.01, 17.15], [-6.79, -0.21, 17.15], [-4.34, -0.01, 19.24], [-4.77, -3.21, 19.24], [-6.64, -3.01, 21.33], [-6.79, -0.21, 21.33], [-4.41, 0.06, 23.35], [-4.78, -3.21, 23.38], [-6.83, -3.06, 25.67], [-6.86, -0.22, 25.63], [-4.62, 0.1, 27.53], [-4.79, -3.19, 27.56], [-0.3, 0.07, 6.91], [-4.53, 2.76, 6.64], [-6.56, 2.94, 8.52], [-2.52, -0.22, 8.72], [-0.09, 0.08, 10.99], [-4.5, 2.79, 10.91], [-6.36, 2.99, 12.97], [-2.47, -0.21, 12.97], [-4.06, 5.99, 15.06], [-4.49, 2.79, 15.06], [-6.36, 2.99, 17.15], [-2.47, -0.21, 17.15], [-4.06, 5.99, 19.24], [-4.49, 2.79, 19.24], [-6.36, 2.99, 21.33], [-2.47, -0.21, 21.33], [-0.09, 0.07, 23.36], [-4.52, 2.8, 23.39], [-6.59, 2.95, 25.62], [-2.54, -0.21, 25.66], [-0.31, 0.15, 27.55], [-4.63, 2.8, 27.51], [-17.86, -5.93, 6.91], [-18.05, -9.24, 6.64], [-2.24, 2.94, 8.52], [-20.08, -6.22, 8.72], [-17.65, -5.92, 10.99], [-18.02, -9.21, 10.91], [-2.04, 2.99, 12.97], [-20.03, -6.21, 12.97], [-17.58, -6.01, 15.06], [-18.01, -9.21, 15.06], [-2.04, 2.99, 17.15], [-20.03, -6.21, 17.15], [-17.58, -6.01, 19.24], [-18.01, -9.21, 19.24], [-2.04, 2.99, 21.33], [-20.03, -6.21, 21.33], [-17.63, -5.95, 23.36], [-18.04, -9.2, 23.41], [-2.27, 2.98, 25.64], [-20.15, -6.2, 25.62], [-17.81, -5.94, 27.42], [-18.16, -9.16, 27.56], [-13.54, -5.93, 6.91], [-17.77, -3.24, 6.64], [-15.76, -9.07, 8.52], [-15.76, -6.22, 8.72], [-13.33, -5.92, 10.99], [-13.7, -9.21, 10.91], [-15.56, -9.02, 12.97], [-15.71, -6.21, 12.97], [-13.26, -6.01, 15.06], [-17.73, -3.21, 15.06], [-15.56, -9.02, 17.15], [-15.71, -6.21, 17.15], [-13.26, -6.01, 19.24], [-13.69, -9.21, 19.24], [-15.56, -9.02, 21.33], [-15.71, -6.21, 21.33], [-13.31, -5.95, 23.34], [-13.7, -9.22, 23.42], [-15.7, -9.07, 25.66], [-15.64, -6.23, 25.63], [-13.42, -5.9, 27.49], [-17.68, -3.27, 27.51], [-9.24, -3.62, 43.76], [-10.36, -5.81, 42.21], [-11.96, 0.42, 39.83], [-13.09, -1.76, 38.3], [-10.38, -5.78, 35.97], [-11.98, 0.45, 34.42], [-9.35, -3.48, 31.97], [-10.53, -5.68, 30.49], [-12.81, -6.02, 43.76], [-13.93, -8.21, 42.21], [-15.52, -1.98, 39.83], [-16.65, -4.16, 38.3], [-13.95, -8.18, 35.97], [-15.55, -1.95, 34.44], [-12.91, -5.87, 32.19], [-14.01, -8.04, 30.63], [-13.04, -1.82, 43.76], [-14.16, -4.01, 42.21], [-11.72, -3.78, 39.83], [-12.85, -5.96, 38.3], [-14.19, -3.98, 35.97], [-11.74, -3.75, 34.42], [-13.16, -1.67, 32.01], [-14.34, -3.93, 30.61], [-16.37, -8.42, 43.76], [-17.49, -10.61, 42.21], [-19.09, -4.38, 39.83], [-20.22, -6.56, 38.3], [-17.52, -10.58, 35.97], [-19.12, -4.36, 34.44], [-16.44, -8.33, 32.13], [-17.47, -10.61, 30.59], [-16.61, -4.22, 43.76], [-17.73, -6.41, 42.21], [-15.29, -6.18, 39.83], [-16.42, -8.36, 38.3], [-17.75, -6.38, 35.97], [-15.32, -6.16, 34.44], [-16.74, -4.09, 32.18], [-17.8, -6.28, 30.63], [-2.1, 1.18, 43.76], [-3.22, -1.01, 42.21], [-4.82, 5.23, 39.83], [-5.95, 3.04, 38.3], [-3.25, -0.98, 35.97], [-4.85, 5.23, 34.42], [-2.12, 1.23, 32.06], [-3.22, -0.85, 30.35], [-20.18, -6.62, 43.76], [-3.46, 3.2, 42.21], [-18.86, -8.58, 39.83], [-2.15, 1.24, 38.3], [-3.48, 3.23, 35.97], [-18.87, -8.57, 34.44], [-20.2, -6.56, 32.23], [-3.39, 3.33, 30.54], [-5.67, -1.22, 43.76], [-6.79, -3.41, 42.21], [-8.39, 2.83, 39.83], [-9.52, 0.64, 38.3], [-6.82, -3.38, 35.97], [-8.42, 2.85, 34.42], [-5.7, -1.15, 31.88], [-6.9, -3.33, 30.36], [-5.9, 2.98, 43.76], [-7.02, 0.8, 42.21], [-4.59, 1.02, 39.83], [-5.71, -1.16, 38.3], [-7.05, 0.83, 35.97], [-4.61, 1.05, 34.41], [-5.92, 3.06, 31.91], [-7.09, 0.85, 30.31], [-9.47, 0.58, 43.76], [-10.59, -1.61, 42.21], [-8.15, -1.38, 39.83], [-9.28, -3.56, 38.3], [-10.62, -1.58, 35.97], [-8.18, -1.35, 34.42], [-9.54, 0.68, 31.92], [-10.75, -1.48, 30.4]], "relaxed_positions_A": [[-9.22, -5.93, 6.91], [-13.45, -3.24, 6.64], [-15.48, -3.07, 8.52], [-11.44, -6.22, 8.72], [-9.01, -5.92, 10.99], [-13.42, -3.21, 10.91], [-15.28, -3.01, 12.97], [-11.39, -6.21, 12.97], [-12.98, -0.01, 15.06], [-13.41, -3.21, 15.06], [-15.28, -3.01, 17.15], [-11.39, -6.21, 17.15], [-12.98, -0.01, 19.24], [-13.41, -3.21, 19.24], [-15.28, -3.01, 21.33], [-11.39, -6.21, 21.33], [-8.95, -5.92, 23.35], [-13.39, -3.22, 23.36], [-15.38, -3.06, 25.6], [-11.41, -6.21, 25.6], [-9.18, -5.89, 27.43], [-13.32, -3.17, 27.43], [-8.94, 0.07, 6.91], [-9.13, -3.24, 6.64], [-11.16, -3.07, 8.52], [-11.16, -0.22, 8.72], [-8.73, 0.08, 10.99], [-9.1, -3.21, 10.91], [-10.96, -3.01, 12.97], [-11.11, -0.21, 12.97], [-8.66, -0.01, 15.06], [-9.09, -3.21, 15.06], [-10.96, -3.01, 17.15], [-11.11, -0.21, 17.15], [-8.66, -0.01, 19.24], [-9.09, -3.21, 19.24], [-10.96, -3.01, 21.33], [-11.11, -0.21, 21.33], [-8.74, 0.07, 23.33], [-9.05, -3.2, 23.34], [-11.11, -3.02, 25.57], [-11.1, -0.18, 25.6], [-8.8, 0.15, 27.55], [-9.14, -3.2, 27.49], [-4.62, 0.07, 6.91], [-8.85, 2.76, 6.64], [-6.84, -3.07, 8.52], [-6.84, -0.22, 8.72], [-4.41, 0.08, 10.99], [-4.78, -3.21, 10.91], [-6.64, -3.01, 12.97], [-6.79, -0.21, 12.97], [-4.34, -0.01, 15.06], [-8.81, 2.79, 15.06], [-6.64, -3.01, 17.15], [-6.79, -0.21, 17.15], [-4.34, -0.01, 19.24], [-4.77, -3.21, 19.24], [-6.64, -3.01, 21.33], [-6.79, -0.21, 21.33], [-4.4, 0.08, 23.31], [-4.78, -3.21, 23.37], [-6.85, -3.05, 25.66], [-6.87, -0.2, 25.6], [-4.62, 0.11, 27.46], [-4.79, -3.17, 27.52], [-0.3, 0.07, 6.91], [-4.53, 2.76, 6.64], [-6.56, 2.94, 8.52], [-2.52, -0.22, 8.72], [-0.09, 0.08, 10.99], [-4.5, 2.79, 10.91], [-6.36, 2.99, 12.97], [-2.47, -0.21, 12.97], [-4.06, 5.99, 15.06], [-4.49, 2.79, 15.06], [-6.36, 2.99, 17.15], [-2.47, -0.21, 17.15], [-4.06, 5.99, 19.24], [-4.49, 2.79, 19.24], [-6.36, 2.99, 21.33], [-2.47, -0.21, 21.33], [-0.1, 0.06, 23.33], [-4.52, 2.8, 23.37], [-6.61, 2.95, 25.58], [-2.54, -0.2, 25.63], [-0.33, 0.17, 27.52], [-4.65, 2.79, 27.46], [-17.86, -5.93, 6.91], [-18.05, -9.24, 6.64], [-2.24, 2.94, 8.52], [-20.08, -6.22, 8.72], [-17.65, -5.92, 10.99], [-18.02, -9.21, 10.91], [-2.04, 2.99, 12.97], [-20.03, -6.21, 12.97], [-17.58, -6.01, 15.06], [-18.01, -9.21, 15.06], [-2.04, 2.99, 17.15], [-20.03, -6.21, 17.15], [-17.58, -6.01, 19.24], [-18.01, -9.21, 19.24], [-2.04, 2.99, 21.33], [-20.03, -6.21, 21.33], [-17.63, -5.95, 23.34], [-18.04, -9.21, 23.4], [-2.29, 2.98, 25.61], [-20.17, -6.18, 25.6], [-17.84, -5.95, 27.38], [-18.17, -9.15, 27.51], [-13.54, -5.93, 6.91], [-17.77, -3.24, 6.64], [-15.76, -9.07, 8.52], [-15.76, -6.22, 8.72], [-13.33, -5.92, 10.99], [-13.7, -9.21, 10.91], [-15.56, -9.02, 12.97], [-15.71, -6.21, 12.97], [-13.26, -6.01, 15.06], [-17.73, -3.21, 15.06], [-15.56, -9.02, 17.15], [-15.71, -6.21, 17.15], [-13.26, -6.01, 19.24], [-13.69, -9.21, 19.24], [-15.56, -9.02, 21.33], [-15.71, -6.21, 21.33], [-13.32, -5.94, 23.32], [-13.71, -9.22, 23.41], [-15.7, -9.07, 25.61], [-15.67, -6.22, 25.61], [-13.45, -5.88, 27.45], [-17.72, -3.28, 27.47], [-9.23, -3.63, 43.75], [-10.35, -5.82, 42.21], [-11.95, 0.41, 39.83], [-13.08, -1.77, 38.29], [-10.38, -5.79, 35.97], [-11.98, 0.44, 34.41], [-9.36, -3.49, 31.96], [-10.55, -5.7, 30.49], [-12.8, -6.03, 43.75], [-13.92, -8.22, 42.21], [-15.52, -1.99, 39.83], [-16.65, -4.17, 38.29], [-13.95, -8.19, 35.97], [-15.55, -1.96, 34.43], [-12.89, -5.88, 32.24], [-14.0, -8.01, 30.65], [-13.04, -1.83, 43.75], [-14.16, -4.02, 42.21], [-11.72, -3.79, 39.83], [-12.85, -5.97, 38.29], [-14.18, -3.99, 35.97], [-11.75, -3.76, 34.42], [-13.16, -1.69, 32.01], [-14.34, -3.97, 30.63], [-16.37, -8.44, 43.75], [-17.49, -10.62, 42.21], [-19.09, -4.39, 39.83], [-20.22, -6.57, 38.29], [-17.52, -10.59, 35.97], [-19.12, -4.36, 34.43], [-16.45, -8.34, 32.12], [-17.46, -10.62, 30.58], [-16.61, -4.23, 43.75], [-17.73, -6.42, 42.21], [-15.29, -6.19, 39.83], [-16.42, -8.37, 38.29], [-17.75, -6.39, 35.97], [-15.32, -6.16, 34.43], [-16.74, -4.1, 32.19], [-17.82, -6.28, 30.61], [-2.1, 1.17, 43.75], [-3.22, -1.02, 42.21], [-4.82, 5.21, 39.83], [-5.95, 3.03, 38.29], [-3.24, -0.99, 35.97], [-4.84, 5.24, 34.41], [-2.14, 1.23, 32.0], [-3.25, -0.86, 30.3], [-20.17, -6.63, 43.75], [-3.45, 3.18, 42.21], [-18.85, -8.59, 39.83], [-2.14, 1.23, 38.29], [-3.48, 3.21, 35.97], [-18.87, -8.57, 34.43], [-20.2, -6.54, 32.26], [-3.38, 3.38, 30.53], [-5.67, -1.23, 43.75], [-6.79, -3.42, 42.21], [-8.39, 2.81, 39.83], [-9.51, 0.63, 38.29], [-6.81, -3.39, 35.97], [-8.41, 2.84, 34.42], [-5.7, -1.13, 31.86], [-6.91, -3.32, 30.38], [-5.9, 2.97, 43.75], [-7.02, 0.78, 42.21], [-4.58, 1.01, 39.83], [-5.71, -1.17, 38.29], [-7.05, 0.81, 35.97], [-4.61, 1.04, 34.41], [-5.95, 3.05, 31.83], [-7.11, 0.84, 30.27], [-9.47, 0.57, 43.75], [-10.59, -1.62, 42.21], [-8.15, -1.39, 39.83], [-9.28, -3.57, 38.29], [-10.62, -1.59, 35.97], [-8.18, -1.36, 34.41], [-9.54, 0.68, 31.91], [-10.75, -1.48, 30.39]], "largest_force_eV_per_A": 0.04}, "notes_on_the_results": {"warnings": ["Sb has few states at its Fermi level, which its faces, strain or doping can therefore move, and it's calculated without spin–orbit coupling.", "The comparison with measurements had no search of the whole zone, and took every spin–orbit shift from r²SCAN, so it doesn't test how the edges of GeTe are found here."]}, "run_times": ["structure search with the learned potential PET-MAD and D3 (212 atoms): 158 s on 16 vCPUs (Intel Xeon).", "r²SCAN+rVV10 potentials and edges of a bulk crystal in our DFT code (2 atoms): 11 s on 16 vCPUs (AMD EPYC).", "HSE06 band edges of a bulk crystal in our DFT code (2 atoms): 11 s on 16 vCPUs (AMD EPYC).", "r²SCAN+rVV10 relaxation of a slab in our DFT code, 3 runs (80 to 212 atoms): 56 to 1,337 s each on 16 vCPUs (Intel Xeon).", "r²SCAN+rVV10 single point of a slab in our DFT code, 2 runs (132 to 212 atoms): 250 to 1,217 s each on 60 vCPUs (Intel Xeon).", "r²SCAN+rVV10 single point of a slab in our DFT code (80 atoms): 285 s on 16 vCPUs (Intel Xeon).", "HSE06 band edges of GeTe, at listed points and over the zone, in our DFT code (2 atoms): 11 s on 16 vCPUs (AMD EPYC).", "HSE06 band edges of GeTe over the zone, without and with spin–orbit coupling, each started from r²SCAN, in our DFT code (2 atoms): 110 s on 16 vCPUs (Intel Xeon)."]}